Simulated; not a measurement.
{"material": "amorphous Ge₃₀Sb₁₃Se₄₄.₅S₁₂.₅", "family": "chalcogenide glasses", "design": {"Ge": 30, "As": 0, "Sb": 13, "Si": 0, "Ga": 0, "chalcogens": {"Se": 78, "S": 22}}, "nominal_atomic_percent": {"Ge": 30, "Sb": 13, "Se": 44.46, "S": 12.54}, "method": "One small cell of this glass, which a learned potential quenched from the melt. r²SCAN-D3 in the DFT code relaxed the atoms without spin, in a cell whose volume the potential had set, and HSE06 was run on the result. A gap lies between a cell's highest filled and lowest empty levels at Γ. The gap without tail states leaves about four orbitals per hundred atoms out of each band. The formation energy is from the elements' crystals, with no correction. The quench is many orders of magnitude faster than any real melt's, and the glass has no hydrogen or pores, so a deposited film may be denser or lighter. This composition may crystallise or unmix when it is really melted. In tests r²SCAN-D3 lowered the potential's resting cells by 20 to 75 meV/atom, so the potential's structures are approximate.", "check_against_measurements": "None of these values has been checked against measurements.", "atoms_in_the_cell": {"Ge": 24, "S": 10, "Sb": 10, "Se": 35}, "shows_crystalline_order": false, "formation_energy_ev_per_atom": -0.176, "r2scan_gap_ev": 0.908, "r2scan_gap_without_tail_states_ev": 1.517, "hse06_gap_ev": 1.263, "hse06_gap_without_tail_states_ev": 1.931, "relaxation": {"converged": true, "steps": 18, "energy_change_ev": -2.216, "largest_force_left_ev_per_angstrom": 0.056}, "structure_from_the_learned_potential": {"cubic_cell_side_angstrom": 13.154, "positions_angstrom": {"Ge": [[0.44, 4.303, 11.058], [10.708, 9.686, 7.369], [0.986, 10.323, 12.065], [11.897, 11.878, 4.279], [4.251, 12.205, 13.082], [8.336, 1.913, 11.248], [5.454, 9.547, 2.055], [12.55, 2.97, 12.89], [9.406, 6.199, 4.835], [6.65, 2.611, 4.748], [3.953, 10.042, 8.554], [12.005, 8.421, 4.682], [11.74, 6.57, 9.204], [0.83, 11.844, 8.861], [7.458, 8.246, 10.847], [10.729, 6.326, 13.025], [0.306, 1.589, 6.081], [1.114, 6.515, 11.801], [3.919, 8.878, 5.231], [10.433, 2.024, 3.729], [0.922, 0.593, 12.344], [6.314, 4.273, 6.66], [3.284, 3.003, 5.523], [7.707, 8.259, 0.257]], "S": [[12.919, 11.965, 0.133], [11.654, 11.764, 6.501], [9.624, 7.67, 1.282], [7.009, 6.282, 5.661], [12.746, 4.471, 9.004], [13.107, 0.789, 9.401], [5.749, 11.396, 7.979], [1.209, 3.553, 4.862], [12.502, 10.369, 10.177], [10.351, 2.498, 10.534]], "Sb": [[3.234, 3.378, 0.164], [10.716, 11.689, 11.417], [8.026, 6.795, 7.976], [1.337, 6.089, 5.548], [6.456, 11.966, 10.223], [8.745, 12.809, 5.872], [10.702, 0.469, 9.174], [2.975, 12.56, 4.308], [6.704, 1.816, 1.04], [4.16, 6.673, 10.445]], "Se": [[2.742, 0.749, 0.986], [9.76, 12.623, 3.377], [12.492, 6.28, 3.84], [4.591, 7.989, 7.33], [9.813, 6.154, 10.861], [3.236, 6.48, 12.919], [3.318, 10.359, 1.363], [12.751, 7.624, 0.057], [0.41, 0.401, 3.809], [2.84, 0.869, 6.553], [9.669, 8.81, 5.071], [1.789, 7.599, 9.786], [10.212, 5.64, 7.213], [5.822, 10.009, 4.363], [2.276, 10.54, 5.761], [10.68, 4.149, 0.824], [5.061, 9.076, 10.969], [8.597, 10.384, 10.059], [6.372, 0.271, 4.933], [7.176, 4.54, 8.879], [7.279, 10.551, 0.899], [8.586, 0.37, 13.036], [7.316, 1.091, 9.256], [12.918, 8.556, 6.894], [2.518, 3.111, 10.824], [2.498, 12.103, 10.973], [6.993, 3.559, 12.283], [12.708, 10.002, 3.081], [4.605, 3.18, 3.587], [8.188, 3.139, 2.894], [0.992, 3.904, 1.318], [3.102, 7.094, 3.878], [3.961, 4.547, 7.149], [9.683, 2.042, 6.106], [5.935, 7.271, 1.564]]}}, "structure_relaxed_by_dft": {"cubic_cell_side_angstrom": 13.154, "positions_angstrom": {"Ge": [[0.341, 4.37, 11.021], [10.925, 9.407, 7.389], [1.017, 10.443, 12.056], [12.146, 11.654, 4.295], [4.243, 12.528, 0.023], [8.378, 2.072, 11.32], [5.35, 9.53, 1.95], [12.647, 2.94, 12.915], [9.257, 5.929, 5.024], [6.814, 2.43, 4.715], [3.941, 10.177, 8.682], [11.982, 8.145, 4.618], [11.537, 6.569, 9.005], [0.888, 12.004, 8.999], [7.485, 8.297, 10.669], [10.661, 6.354, 13.006], [0.745, 1.322, 5.947], [0.859, 6.65, 11.856], [3.779, 8.656, 5.385], [10.524, 2.03, 4.004], [1.096, 0.849, 12.132], [6.37, 3.916, 7.262], [3.495, 3.027, 5.312], [7.628, 8.277, 0.138]], "S": [[12.916, 12.298, 13.119], [11.634, 11.565, 6.453], [9.279, 7.3, 1.328], [6.919, 5.926, 5.708], [12.804, 4.593, 8.901], [0.008, 0.875, 9.638], [5.697, 11.596, 8.021], [1.355, 3.364, 4.665], [12.479, 10.509, 10.148], [10.347, 2.665, 10.498]], "Sb": [[3.32, 3.847, 0.159], [10.814, 11.634, 11.702], [7.687, 6.978, 7.866], [1.142, 5.779, 5.782], [6.501, 12.01, 10.268], [8.614, 12.461, 5.443], [10.732, 0.455, 9.47], [3.413, 12.182, 4.077], [6.842, 1.824, 1.178], [3.84, 6.901, 10.455]], "Se": [[2.848, 1.088, 0.998], [10.165, 12.673, 3.262], [12.381, 5.924, 3.964], [4.603, 7.996, 7.487], [9.756, 6.178, 10.866], [2.98, 6.812, 12.961], [3.25, 10.602, 1.441], [12.498, 7.87, 0.042], [0.723, 0.037, 3.663], [3.26, 0.823, 6.263], [9.685, 8.556, 5.18], [1.525, 7.938, 9.89], [9.846, 5.377, 7.438], [5.604, 9.8, 4.334], [2.296, 10.514, 5.713], [10.799, 4.188, 0.788], [5.055, 9.269, 10.934], [8.633, 10.47, 9.977], [6.574, 0.011, 3.986], [6.561, 5.276, 9.391], [7.242, 10.542, 0.999], [8.634, 0.427, 13.013], [7.385, 1.149, 9.368], [13.133, 8.36, 6.679], [2.666, 3.681, 10.773], [2.703, 12.083, 10.964], [7.023, 3.64, 12.443], [12.574, 9.743, 2.976], [4.811, 3.364, 3.42], [8.414, 3.127, 2.897], [1.027, 4.219, 1.215], [2.811, 6.947, 4.073], [3.908, 4.317, 7.215], [9.434, 1.65, 6.212], [5.789, 7.296, 1.4]]}}, "run_times": ["a learned potential's quench at 0.5 K/ps in LAMMPS, 4 melts to a run, 4 runs (399 to 400 atoms): 6,016 to 7,805 s each on 4 vCPUs (AMD EPYC).", "a learned potential's quench of 6 small cells in LAMMPS (79 atoms): 292 s on 4 vCPUs (AMD EPYC).", "r²SCAN-D3 relaxation, 6 runs (78 to 82 atoms): 146 to 505 s each on 16 vCPUs (AMD EPYC).", "r²SCAN-D3 single point, 6 runs (78 to 82 atoms): 10 to 22 s each on 16 vCPUs (AMD EPYC, Intel Xeon).", "HSE06 single point, 6 runs (78 to 82 atoms): 27 to 70 s each on 16 vCPUs (AMD EPYC, Intel Xeon)."]}